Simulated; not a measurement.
{"series": "Diffusion of Zr along interfaces of Rh (fcc)", "what_changes": "the liner or cap", "about": "These values are gathered from the members' own records, and the series may have further members that aren't given here. A pair of members is compared in the methods that have both. The methods disagree on it if two put it in opposite orders, each by more than any stated margin, and it's otherwise too close to tell if one is within that margin. Signs are counted likewise. A percentage is null where the mean size is within the margin. Agreement between methods doesn't show that they're right.", "quantities": [{"quantity": "activation energy in the easiest direction, in eV", "methods_and_checks": ["r²SCAN forms and saddles in the DFT code, from a learned potential's search, with the other methods as single points on those structures, scaled to their own lattices. They're at 0 K, with one defect in a small periodic cell. Each activation energy counts from the lowest state in its own cell, so an interface that binds the mover can have a higher one than the crystal and still carry more. H, B, C, N and O were made to travel only as interstitials. Guests weren't tried inside the liner or cap. This sort missed its lab check, of activation energies along wires' interfaces. Differences between liners or caps were off by 0.39 eV, or 128% of their measured size. Real liners and caps are often amorphous, and ours are crystals."], "members": [{"member": "coincidence interface of Rh(111) with O-terminated α-quartz SiO2(0001)", "note": "For Zr in place of Rh, with one Rh vacancy, at the interface: in its lowest form the two sides have sheared by 0.5 Å, which one defect couldn't do to a wide interface, so its energy depends on the cell's coverage. For Zr in place of Rh, with one Rh vacancy, at the interface: the host can rebuild around it into a structure that is 0.12 eV lower in r²SCAN, at the relaxations' settings. That was set aside, so its forms here are only metastable, and a route through rebuilt ones might have a lower top. For Zr as an interstitial, or on a site beside an interstitial Rh atom, at the interface: the host can rebuild around it into a structure that is 0.63 eV lower in r²SCAN, at the relaxations' settings. That was set aside, so its forms here are only metastable, and a route through rebuilt ones might have a lower top.", "r²SCAN": 2.93, "PBEsol": 3.27, "RPBE": 2.95}, {"member": "coincidence interface of Rh(111) with Ti-terminated TiN(111)", "note": "For Zr in place of Rh, with one Rh vacancy, at the interface: the host can rebuild around it into a structure that is 0.49 eV lower in r²SCAN, at the relaxations' settings. That was set aside, so its forms here are only metastable, and a route through rebuilt ones might have a lower top.", "r²SCAN": 3.1, "PBEsol": 3.42, "RPBE": 2.9}, {"member": "coincidence interface of Rh(111) with β-Si3N4(0001)", "r²SCAN": 2.73, "PBEsol": 2.95, "RPBE": 2.36}], "agreement": {"margin": 0.05, "all methods": {"on_each_member's_sign": {"agree": 3, "disagree": 0}, "on_each_pair's_order": {"agree": 2, "disagree": 0, "too_close_to_tell": 1}}, "PBEsol against r²SCAN": {"on_each_member's_sign": {"agree": 3, "disagree": 0}, "on_each_pair's_order": {"agree": 3, "disagree": 0}, "mean_difference": 0.293, "mean_absolute_difference_as_percent_of_the_mean_size": 10.0, "mean_absolute_difference_in_changes_between_members_as_percent_of_their_mean_size": 32.4}, "RPBE against r²SCAN": {"on_each_member's_sign": {"agree": 3, "disagree": 0}, "on_each_pair's_order": {"agree": 2, "disagree": 0, "too_close_to_tell": 1}, "mean_difference": -0.183, "mean_absolute_difference_as_percent_of_the_mean_size": 6.7, "mean_absolute_difference_in_changes_between_members_as_percent_of_their_mean_size": 105.4}}}, {"quantity": "segregation energy of the lowest state, in eV (negative where it's bound)", "methods_and_checks": ["r²SCAN forms and saddles in the DFT code, from a learned potential's search, with the other methods as single points on those structures, scaled to their own lattices. They're at 0 K, with one defect in a small periodic cell. Each activation energy counts from the lowest state in its own cell, so an interface that binds the mover can have a higher one than the crystal and still carry more. H, B, C, N and O were made to travel only as interstitials. Guests weren't tried inside the liner or cap. This sort missed its lab check, of activation energies along wires' interfaces. Differences between liners or caps were off by 0.39 eV, or 128% of their measured size. Real liners and caps are often amorphous, and ours are crystals."], "members": [{"member": "coincidence interface of Rh(111) with O-terminated α-quartz SiO2(0001)", "note": "For Zr in place of Rh, with one Rh vacancy, at the interface: in its lowest form the two sides have sheared by 0.5 Å, which one defect couldn't do to a wide interface, so its energy depends on the cell's coverage. For Zr in place of Rh, with one Rh vacancy, at the interface: the host can rebuild around it into a structure that is 0.12 eV lower in r²SCAN, at the relaxations' settings. That was set aside, so its forms here are only metastable, and a route through rebuilt ones might have a lower top. For Zr as an interstitial, or on a site beside an interstitial Rh atom, at the interface: the host can rebuild around it into a structure that is 0.63 eV lower in r²SCAN, at the relaxations' settings. That was set aside, so its forms here are only metastable, and a route through rebuilt ones might have a lower top.", "r²SCAN": -3.61, "PBEsol": -3.65, "RPBE": -3.45}, {"member": "coincidence interface of Rh(111) with Ti-terminated TiN(111)", "note": "For Zr in place of Rh, with one Rh vacancy, at the interface: the host can rebuild around it into a structure that is 0.49 eV lower in r²SCAN, at the relaxations' settings. That was set aside, so its forms here are only metastable, and a route through rebuilt ones might have a lower top.", "r²SCAN": 0.05, "PBEsol": -0.02, "RPBE": 0.0}, {"member": "coincidence interface of Rh(111) with β-Si3N4(0001)", "r²SCAN": -1.19, "PBEsol": -1.31, "RPBE": -0.97}], "agreement": {"margin": 0.05, "all methods": {"on_each_member's_sign": {"agree": 2, "disagree": 0, "too_close_to_tell": 1}, "on_each_pair's_order": {"agree": 3, "disagree": 0}}, "PBEsol against r²SCAN": {"on_each_member's_sign": {"agree": 2, "disagree": 0, "too_close_to_tell": 1}, "on_each_pair's_order": {"agree": 3, "disagree": 0}, "mean_difference": -0.0767, "mean_absolute_difference_as_percent_of_the_mean_size": 4.7, "mean_absolute_difference_in_changes_between_members_as_percent_of_their_mean_size": 2.2}, "RPBE against r²SCAN": {"on_each_member's_sign": {"agree": 2, "disagree": 0, "too_close_to_tell": 1}, "on_each_pair's_order": {"agree": 3, "disagree": 0}, "mean_difference": 0.11, "mean_absolute_difference_as_percent_of_the_mean_size": 8.9, "mean_absolute_difference_in_changes_between_members_as_percent_of_their_mean_size": 7.4}}}, {"quantity": "activation energy in the easiest direction less the perfect crystal's, in eV", "methods_and_checks": ["r²SCAN forms and saddles in the DFT code, from a learned potential's search, with the other methods as single points on those structures, scaled to their own lattices. They're at 0 K, with one defect in a small periodic cell. Each activation energy counts from the lowest state in its own cell, so an interface that binds the mover can have a higher one than the crystal and still carry more. H, B, C, N and O were made to travel only as interstitials. Guests weren't tried inside the liner or cap. This sort missed its lab check, of activation energies along wires' interfaces. Differences between liners or caps were off by 0.39 eV, or 128% of their measured size. Real liners and caps are often amorphous, and ours are crystals."], "members": [{"member": "coincidence interface of Rh(111) with O-terminated α-quartz SiO2(0001)", "note": "For Zr in place of Rh, with one Rh vacancy, at the interface: in its lowest form the two sides have sheared by 0.5 Å, which one defect couldn't do to a wide interface, so its energy depends on the cell's coverage. For Zr in place of Rh, with one Rh vacancy, at the interface: the host can rebuild around it into a structure that is 0.12 eV lower in r²SCAN, at the relaxations' settings. That was set aside, so its forms here are only metastable, and a route through rebuilt ones might have a lower top. For Zr as an interstitial, or on a site beside an interstitial Rh atom, at the interface: the host can rebuild around it into a structure that is 0.63 eV lower in r²SCAN, at the relaxations' settings. That was set aside, so its forms here are only metastable, and a route through rebuilt ones might have a lower top.", "r²SCAN": -0.54, "PBEsol": -0.53, "RPBE": -0.27}, {"member": "coincidence interface of Rh(111) with Ti-terminated TiN(111)", "note": "For Zr in place of Rh, with one Rh vacancy, at the interface: the host can rebuild around it into a structure that is 0.49 eV lower in r²SCAN, at the relaxations' settings. That was set aside, so its forms here are only metastable, and a route through rebuilt ones might have a lower top.", "r²SCAN": -0.36, "PBEsol": -0.38, "RPBE": -0.33}, {"member": "coincidence interface of Rh(111) with β-Si3N4(0001)", "r²SCAN": -0.74, "PBEsol": -0.86, "RPBE": -0.87}], "agreement": {"margin": 0.05, "all methods": {"on_each_member's_sign": {"agree": 3, "disagree": 0}, "on_each_pair's_order": {"agree": 2, "disagree": 1}}, "PBEsol against r²SCAN": {"on_each_member's_sign": {"agree": 3, "disagree": 0}, "on_each_pair's_order": {"agree": 3, "disagree": 0}, "mean_difference": -0.0433, "mean_absolute_difference_as_percent_of_the_mean_size": 9.1, "mean_absolute_difference_in_changes_between_members_as_percent_of_their_mean_size": 34.2}, "RPBE against r²SCAN": {"on_each_member's_sign": {"agree": 3, "disagree": 0}, "on_each_pair's_order": {"agree": 2, "disagree": 1}, "mean_difference": 0.0567, "mean_absolute_difference_as_percent_of_the_mean_size": 26.2, "mean_absolute_difference_in_changes_between_members_as_percent_of_their_mean_size": 105.3}}}, {"quantity": "activation energy of that mover's dilute flux in the easiest direction less the perfect crystal's, in eV (with the segregation energy counted)", "methods_and_checks": ["r²SCAN forms and saddles in the DFT code, from a learned potential's search, with the other methods as single points on those structures, scaled to their own lattices. They're at 0 K, with one defect in a small periodic cell. Each activation energy counts from the lowest state in its own cell, so an interface that binds the mover can have a higher one than the crystal and still carry more. H, B, C, N and O were made to travel only as interstitials. Guests weren't tried inside the liner or cap. This sort missed its lab check, of activation energies along wires' interfaces. Differences between liners or caps were off by 0.39 eV, or 128% of their measured size. Real liners and caps are often amorphous, and ours are crystals."], "members": [{"member": "coincidence interface of Rh(111) with O-terminated α-quartz SiO2(0001)", "note": "For Zr in place of Rh, with one Rh vacancy, at the interface: in its lowest form the two sides have sheared by 0.5 Å, which one defect couldn't do to a wide interface, so its energy depends on the cell's coverage. For Zr in place of Rh, with one Rh vacancy, at the interface: the host can rebuild around it into a structure that is 0.12 eV lower in r²SCAN, at the relaxations' settings. That was set aside, so its forms here are only metastable, and a route through rebuilt ones might have a lower top. For Zr as an interstitial, or on a site beside an interstitial Rh atom, at the interface: the host can rebuild around it into a structure that is 0.63 eV lower in r²SCAN, at the relaxations' settings. That was set aside, so its forms here are only metastable, and a route through rebuilt ones might have a lower top.", "r²SCAN": -4.14, "PBEsol": -4.18, "RPBE": -3.72}, {"member": "coincidence interface of Rh(111) with Ti-terminated TiN(111)", "note": "For Zr in place of Rh, with one Rh vacancy, at the interface: the host can rebuild around it into a structure that is 0.49 eV lower in r²SCAN, at the relaxations' settings. That was set aside, so its forms here are only metastable, and a route through rebuilt ones might have a lower top.", "r²SCAN": -0.31, "PBEsol": -0.41, "RPBE": -0.33}, {"member": "coincidence interface of Rh(111) with β-Si3N4(0001)", "r²SCAN": -1.93, "PBEsol": -2.16, "RPBE": -1.84}], "agreement": {"margin": 0.05, "all methods": {"on_each_member's_sign": {"agree": 3, "disagree": 0}, "on_each_pair's_order": {"agree": 3, "disagree": 0}}, "PBEsol against r²SCAN": {"on_each_member's_sign": {"agree": 3, "disagree": 0}, "on_each_pair's_order": {"agree": 3, "disagree": 0}, "mean_difference": -0.123, "mean_absolute_difference_as_percent_of_the_mean_size": 5.8, "mean_absolute_difference_in_changes_between_members_as_percent_of_their_mean_size": 5.0}, "RPBE against r²SCAN": {"on_each_member's_sign": {"agree": 3, "disagree": 0}, "on_each_pair's_order": {"agree": 3, "disagree": 0}, "mean_difference": 0.163, "mean_absolute_difference_as_percent_of_the_mean_size": 8.3, "mean_absolute_difference_in_changes_between_members_as_percent_of_their_mean_size": 11.5}}}]}